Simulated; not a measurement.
{"material": "amorphous Si₈₅Mg₁₅ oxynitride with 19% N", "family": "silicate, aluminate and oxynitride glasses", "design": {"Al": 0, "Mg": 15, "Sr": 0, "La": 0, "Y": 0, "Sc": 0, "Ta": 0, "Ti": 0, "nitrogen": 19}, "nominal_atomic_percent": {"Si": 31.6, "Mg": 5.58, "O": 50.88, "N": 11.94}, "method": "One small cell of this glass, which a learned potential quenched from the melt. r²SCAN in the DFT code relaxed the atoms without spin, in a cell whose volume the potential had set, and HSE06 was run on the result. A gap lies between a cell's highest filled and lowest empty levels at Γ, so tail and defect states count. The formation energy is from the elements' crystals and O₂ and N₂ molecules, with no correction. The quench is many orders of magnitude faster than any real melt's, and the glass has no hydrogen or pores, so a deposited film may be denser or lighter. This composition may crystallise, unmix or lose nitrogen when it is really melted.", "check_against_measurements": "None of these values has been checked against measurements.", "atoms_in_the_cell": {"Mg": 5, "N": 10, "O": 42, "Si": 26}, "shows_crystalline_order": false, "formation_energy_ev_per_atom": -2.502, "r2scan_gap_ev": 4.34, "hse06_gap_ev": 5.293, "relaxation": {"converged": true, "steps": 7, "energy_change_ev": -0.139, "largest_force_left_ev_per_angstrom": 0.059}, "structure_from_the_learned_potential": {"cubic_cell_side_angstrom": 10.335, "positions_angstrom": {"Mg": [[2.234, 0.2, 7.383], [0.503, 2.567, 0.359], [3.608, 5.502, 5.763], [4.895, 2.516, 9.266], [1.185, 9.487, 9.869]], "N": [[8.819, 1.616, 6.925], [6.27, 7.364, 9.979], [1.823, 3.853, 9.292], [8.348, 6.523, 1.172], [9.313, 1.74, 9.656], [4.601, 4.646, 9.909], [0.929, 2.05, 7.24], [2.239, 9.673, 5.464], [9.989, 3.483, 4.96], [0.518, 6.736, 2.799]], "O": [[2.8, 7.225, 6.44], [4.487, 1.468, 0.474], [4.193, 6.808, 8.464], [6.556, 3.209, 6.575], [1.032, 9.874, 2.972], [0.498, 7.767, 0.417], [6.74, 1.817, 8.725], [2.189, 5.755, 0.792], [5.339, 2.652, 2.653], [10.094, 8.615, 4.825], [8.018, 2.805, 3.251], [0.305, 2.13, 2.478], [0.268, 6.13, 5.512], [0.304, 10.11, 8.273], [2.89, 7.979, 1.758], [6.879, 8.586, 7.497], [9.699, 4.399, 2.273], [2.604, 8.924, 8.579], [10.265, 4.548, 7.467], [1.528, 6.489, 8.474], [6.862, 0.613, 3.303], [0.075, 0.885, 4.88], [6.343, 0.594, 6.413], [7.221, 8.655, 2.092], [8.793, 7.76, 9.076], [10.001, 5.443, 9.851], [7.457, 9.901, 9.759], [1.387, 0.744, 0.657], [8.672, 6.472, 3.856], [2.687, 4.113, 6.669], [6.482, 5.39, 8.139], [7.25, 1.786, 0.976], [3.433, 1.865, 8.044], [3.613, 7.37, 4.173], [4.891, 9.243, 3.007], [5.471, 5.446, 5.69], [8.144, 5.224, 6.155], [5.402, 6.825, 2.121], [4.681, 8.963, 6.119], [2.935, 1.364, 2.769], [3.005, 3.457, 1.422], [6.883, 8.863, 4.799]], "Si": [[2.778, 7.423, 8.077], [0.832, 9.818, 4.6], [10.137, 2.067, 5.921], [9.596, 3.145, 3.303], [10.134, 7.106, 4.328], [6.234, 9.327, 6.22], [6.492, 9.408, 3.316], [7.291, 8.432, 9.049], [7.755, 1.172, 9.915], [9.966, 1.228, 8.198], [0.764, 5.105, 8.71], [2.308, 3.0, 7.737], [3.036, 4.499, 0.16], [1.464, 0.906, 2.25], [3.326, 8.431, 5.441], [6.826, 1.998, 2.513], [6.622, 4.859, 6.587], [6.779, 7.3, 1.288], [7.144, 1.816, 7.089], [9.692, 4.868, 5.988], [9.295, 5.954, 2.445], [1.57, 7.047, 1.523], [3.996, 2.181, 1.796], [9.446, 6.899, 10.246], [4.214, 7.805, 2.704], [5.386, 5.985, 9.196]]}}, "structure_relaxed_by_dft": {"cubic_cell_side_angstrom": 10.335, "positions_angstrom": {"Mg": [[2.272, 0.182, 7.387], [0.508, 2.555, 0.337], [3.659, 5.467, 5.851], [4.883, 2.461, 9.279], [1.269, 9.499, 9.892]], "N": [[8.825, 1.561, 6.935], [6.259, 7.353, 9.953], [1.804, 3.822, 9.333], [8.329, 6.551, 1.164], [9.329, 1.705, 9.664], [4.59, 4.636, 9.898], [0.918, 2.051, 7.257], [2.223, 9.677, 5.456], [9.98, 3.489, 4.982], [0.481, 6.771, 2.787]], "O": [[2.784, 7.213, 6.416], [4.47, 1.464, 0.507], [4.25, 6.77, 8.35], [6.577, 3.185, 6.54], [1.035, 9.92, 2.968], [0.498, 7.773, 0.395], [6.753, 1.825, 8.721], [2.196, 5.76, 0.806], [5.361, 2.677, 2.654], [10.073, 8.651, 4.798], [8.043, 2.758, 3.255], [0.339, 2.185, 2.476], [0.253, 6.15, 5.496], [0.387, 10.109, 8.302], [2.856, 8.007, 1.742], [6.866, 8.534, 7.466], [9.648, 4.43, 2.321], [2.665, 8.898, 8.593], [10.269, 4.579, 7.478], [1.583, 6.473, 8.497], [6.829, 0.61, 3.329], [0.081, 0.914, 4.873], [6.335, 0.569, 6.432], [7.182, 8.667, 2.074], [8.783, 7.773, 9.056], [10.003, 5.454, 9.852], [7.452, 9.898, 9.711], [1.434, 0.785, 0.665], [8.637, 6.507, 3.852], [2.717, 4.116, 6.746], [6.494, 5.327, 8.139], [7.233, 1.739, 0.982], [3.396, 1.832, 8.093], [3.586, 7.386, 4.146], [4.856, 9.266, 2.991], [5.509, 5.441, 5.665], [8.152, 5.224, 6.145], [5.362, 6.847, 2.096], [4.65, 8.955, 6.133], [2.963, 1.384, 2.796], [3.016, 3.473, 1.447], [6.837, 8.848, 4.781]], "Si": [[2.82, 7.409, 8.054], [0.828, 9.847, 4.59], [10.133, 2.076, 5.945], [9.606, 3.149, 3.322], [10.096, 7.138, 4.325], [6.212, 9.311, 6.21], [6.453, 9.415, 3.309], [7.271, 8.43, 9.02], [7.762, 1.176, 9.911], [9.984, 1.196, 8.206], [0.792, 5.098, 8.729], [2.303, 2.978, 7.763], [3.04, 4.496, 0.18], [1.501, 0.949, 2.257], [3.3, 8.43, 5.427], [6.823, 1.988, 2.519], [6.634, 4.834, 6.575], [6.738, 7.316, 1.265], [7.157, 1.799, 7.089], [9.703, 4.884, 5.998], [9.267, 5.987, 2.449], [1.552, 7.052, 1.515], [4.012, 2.201, 1.814], [9.433, 6.915, 10.228], [4.182, 7.832, 2.686], [5.386, 5.944, 9.162]]}}, "run_times": ["a learned potential's quench at 7 K/ps in LAMMPS, 4 melts to a run, 4 runs (401 to 403 atoms): 2,702 to 4,484 s each on 4 vCPUs (AMD EPYC).", "a learned potential's quench of 6 small cells in LAMMPS (81 atoms): 214 s on 4 vCPUs (AMD EPYC).", "r²SCAN relaxation, 6 runs (81 to 83 atoms): 24 to 43 s each on 16 vCPUs (Intel Xeon).", "r²SCAN single point, 6 runs (81 to 83 atoms): 7 to 12 s each on 16 vCPUs (Intel Xeon).", "HSE06 single point, 6 runs (81 to 83 atoms): 19 to 23 s each on 16 vCPUs (Intel Xeon)."]}